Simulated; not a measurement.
{"series": "Adsorption of F on α-Al₂O₃(0001)", "what_changes": "how the surface is ended", "about": "These values are gathered from the members' own records, and the series may have further members that aren't given here. A pair of members is compared in the methods that have both. The methods disagree on it if two put it in opposite orders, each by more than any stated margin, and it's otherwise too close to tell if one is within that margin. Signs are counted likewise. A percentage is null where the mean size is within the margin. Agreement between methods doesn't show that they're right.", "quantities": [{"quantity": "adsorption energy, in eV", "methods_and_checks": ["Plane-wave PAW DFT, with one adsorbate in a periodic slab's cell. A learned potential proposed the poses, r²SCAN+rVV10 relaxed the best, and the other functionals took its lowest structure, which they relaxed again on metals and left as it was elsewhere, so another form may be lower in them. Each value is for the lowest structure found in which the adsorbate stays whole, counted from the clean slab and the free adsorbate, and is negative for binding. A member that reacted in every start, or in effect in its lowest structure, is missing. Reactions weren't searched for and no barrier was calculated, so a member with no remark on a lower product may be only metastable too. Members can also differ in their cell, as each one's coverage shows, and unlike surfaces in their slab's thickness and in how fully they're ended."], "members": [{"member": "bare α-Al₂O₃(0001)", "note": "0.7 per nm²; F bonded to the surface's Al at 1.66 Å; its class is unchecked against measurements; its own record has a doubt", "r²SCAN+rVV10": -3.41, "rev-vdW-DF2": -3.84, "RPBE-D3": -3.61, "HSE06-D3": -2.61}, {"member": "chlorinated α-Al₂O₃(0001), with 5.1 terminal Cl and 5.1 bridging OH per nm²", "note": "0.7 per nm²; F bonded to the surface's Al at 1.73 Å, hydrogen-bonded, reaching below the outermost atoms; the search also met a lower product of a reaction, at -2.43 eV in r²SCAN+rVV10; its class is unchecked against measurements; its own record has a doubt", "r²SCAN+rVV10": -2.09, "rev-vdW-DF2": -2.41, "RPBE-D3": -1.97, "HSE06-D3": -1.75, "ωB97M-V": -1.75}, {"member": "fluorinated α-Al₂O₃(0001), with 15.3 bridging F per nm²", "note": "0.7 per nm²; F bonded to the surface's Al at 1.62 Å, with 3 Al–O bonds of the slab opened; its class is unchecked against measurements; its own record has a doubt", "r²SCAN+rVV10": -0.91, "rev-vdW-DF2": -1.51, "RPBE-D3": -1.38, "HSE06-D3": -0.16}, {"member": "fluorinated α-Al₂O₃(0001), with 5.1 terminal F and 5.1 bridging F per nm²", "note": "0.7 per nm²; F bonded to the surface's Al at 1.68 Å, with 1 Al–F bond of the slab opened; its class is unchecked against measurements", "r²SCAN+rVV10": -1.39, "rev-vdW-DF2": -1.65, "RPBE-D3": -1.38, "HSE06-D3": -0.89, "ωB97M-V": -0.87}, {"member": "hydroxylated α-Al₂O₃(0001), with 15.3 bridging OH per nm²", "note": "0.7 per nm²; F partly bonded to the surface's O at 2.05 Å, hydrogen-bonded; the search also met a lower product of a reaction, at -1.84 eV in r²SCAN+rVV10; its class is unchecked against measurements", "r²SCAN+rVV10": -1.38, "rev-vdW-DF2": -1.71, "RPBE-D3": -1.48, "HSE06-D3": -1.02, "ωB97M-V": -0.89}, {"member": "hydroxylated α-Al₂O₃(0001), with 5.1 terminal OH and 5.1 bridging OH per nm²", "note": "0.7 per nm²; F bonded to the surface's Al at 1.71 Å, with 1 O–H bond of the slab opened; its class is unchecked against measurements; its own record has a doubt", "r²SCAN+rVV10": -2.68, "rev-vdW-DF2": -3.12, "RPBE-D3": -2.76, "HSE06-D3": -1.76}], "agreement": {"margin": 0.05, "all methods": {"on_each_member's_sign": {"agree": 6, "disagree": 0}, "on_each_pair's_order": {"agree": 12, "disagree": 0, "too_close_to_tell": 3}}, "rev-vdW-DF2 against r²SCAN+rVV10": {"on_each_member's_sign": {"agree": 6, "disagree": 0}, "on_each_pair's_order": {"agree": 14, "disagree": 0, "too_close_to_tell": 1}, "mean_difference": -0.397, "mean_absolute_difference_as_percent_of_the_mean_size": 20.1, "mean_absolute_difference_in_changes_between_members_as_percent_of_their_mean_size": 12.6}, "RPBE-D3 against r²SCAN+rVV10": {"on_each_member's_sign": {"agree": 6, "disagree": 0}, "on_each_pair's_order": {"agree": 13, "disagree": 0, "too_close_to_tell": 2}, "mean_difference": -0.12, "mean_absolute_difference_as_percent_of_the_mean_size": 8.3, "mean_absolute_difference_in_changes_between_members_as_percent_of_their_mean_size": 21.1}, "HSE06-D3 against r²SCAN+rVV10": {"on_each_member's_sign": {"agree": 6, "disagree": 0}, "on_each_pair's_order": {"agree": 13, "disagree": 0, "too_close_to_tell": 2}, "mean_difference": 0.612, "mean_absolute_difference_as_percent_of_the_mean_size": 30.9, "mean_absolute_difference_in_changes_between_members_as_percent_of_their_mean_size": 26.1}, "ωB97M-V against r²SCAN+rVV10": {"on_each_member's_sign": {"agree": 3, "disagree": 0}, "on_each_pair's_order": {"agree": 2, "disagree": 0, "too_close_to_tell": 1}, "mean_difference": 0.45, "mean_absolute_difference_as_percent_of_the_mean_size": 27.8, "mean_absolute_difference_in_changes_between_members_as_percent_of_their_mean_size": 25.4}}}]}